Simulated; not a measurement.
{"material": "P4mm BaTiO₃(110) on Fd-3m MgAl₂O₄(110)", "family": "junctions of semiconductors and insulators", "design": {"substrate": "MgAl2O4", "film": "BaTiO3", "fit": 1}, "method": "One abrupt interface between two stoichiometric slabs in vacuum, at 0 K, with the film strained to the substrate. Indices are on the axes of each space group's standard setting. Each crystal was relaxed beforehand in r²SCAN+rVV10 in VASP. The learned potential PET-MAD ranked its faces and endings, and with D3 chose the arrangement, and but for magnetic metals and some other magnets set the film's thinning and inner displacements and each slab's far face, which DFT holds as they are. r²SCAN+rVV10 in our DFT code (PAW, 480 eV, dipole correction) relaxed up to 6 Å on each side of the interface, and the same atoms of each slab alone, for up to three pairs of endings. The values are those of the pair with the highest work of separation less the cost of its two cuts, which is the potential's less what the bare slabs gain in DFT. Band edges are those of the unstrained bulk crystals in HSE06, plus any spin–orbit shift from r²SCAN in VASP, lined up by the atoms' potentials in each slab's middle, and followed to the interface along any field there.", "check_against_measurements": {"summary": "The valence offsets were compared with published measurements on 103 pairs, whatever face was measured, and the conduction offsets on 40, many of them derived from measured gaps. They were 0.91 and 0.93 eV off (root mean square). Half of the valence offsets were within 0.38 eV, but 19 missed by over 1 eV, and the worst by 3.9 eV. Sorted afterwards, those with a face that is said to be made neutral by a partly filled plane, or with a warning of a field, did no better than predicting no change, and those with a gap of over 6 eV were about 1.2 eV off. The work and the dipole are unchecked. About a fifth of the library was added after this comparison: most of its magnets, ordered alloys and semimetals, every crystal of over 24 atoms, and those with Pr, Nd or a noble gas.", "properties": {"valence offset": {"bar": "missed, with a mean error in a change of 0.92 eV, against a bar of 0.35 and 1.76 for predicting no change", "least_change_taken_as_resolved": "0.95 eV"}, "conduction offset": {"bar": "missed, with a mean error in a change of 0.70 eV, against a bar of 0.35 and 1.42 for predicting no change", "least_change_taken_as_resolved": "0.95 eV"}}}, "known_limit": "Our DFT code often warns that a k-mesh, which is shifted off Γ, lacks the crystal's symmetry. For 107 bulk crystals with that warning, the HSE06 gaps were within 0.1 eV of VASP's. Its effect on the slabs is untested.", "warnings": ["Nothing tests how far the two crystals would react in time, or whether this interface could be grown. Other faces, endings or oxygen contents can give very different values."], "caution": "Some of these results are doubtful; see the notes after them.", "substrate": {"formula": "MgAl2O4", "space_group": "Fd-3m", "lattice_lengths_A": [8.062, 8.062, 8.062], "face": "(110)", "cells_in_the_ending": 1, "outer_planes_before_relaxing": "AlO, O at 0.3 Å, Mg₂Al₂O₄ at 1.6 Å, Al₂O₂ at 2.9 Å (the cut goes through a plane of Al₂O₂, and leaves it partly filled, with AlO)", "on_the_relaxed_bare_face": "each element's outermost atom lies at a depth of 0.0 Å for O, 0.3 Å for Al and 1.2 Å for Mg", "hse06_gap_eV": 7.27, "r2scan_rvv10_gap_without_spin_orbit_coupling_eV": 6.22, "spin_orbit_coupling_included": false, "bare_ionisation_energy_eV": 8.0, "bare_electron_affinity_eV": 0.73}, "film": {"formula": "BaTiO3", "space_group": "P4mm", "lattice_lengths_A": [3.976, 3.976, 4.038], "face": "(110)", "cells_in_the_ending": 1, "outer_planes_before_relaxing": "O, BaTiO at 1.4 Å, O₂ at 2.8 Å (the cut goes through a plane of O₂, and leaves it partly filled, with O)", "on_the_relaxed_bare_face": "each element's outermost atom lies at a depth of 0.0 Å for O, 1.0 Å for Ba and 1.2 Å for Ti", "note": "The lattice lengths are the unstrained crystal's, and the bare levels the strained film's.", "hse06_gap_eV": 3.28, "r2scan_rvv10_gap_without_spin_orbit_coupling_eV": 2.21, "spin_orbit_coupling_included": true, "bare_ionisation_energy_eV": 6.92, "bare_electron_affinity_eV": 3.63}, "fit": "2 cells of BaTiO₃(110) on 1 of MgAl₂O₄(110), with [1-10] along [1-10], in 46.0 Å² and 168 atoms; the film is strained by +1.4% and −0.2% in the plane and +0.7% along its normal", "values": {"valence_offset_eV": 0.51, "conduction_offset_eV": -3.47, "work_of_separation_J_per_m2": 2.7, "shortest_distance_across_A": 1.83, "interface_dipole_eV": -0.57, "alignment": "straddling (type I), with the lower conduction edge in BaTiO₃ and the higher valence edge in BaTiO₃"}, "standard_errors": {}, "definitions": {"valence_offset_eV": "The film's valence edge less the substrate's.", "conduction_offset_eV": "The film's conduction edge less the substrate's.", "work_of_separation_J_per_m2": "The energy to part the interface into two relaxed slabs, with the film still strained.", "shortest_distance_across_A": "The shortest distance between an atom of the substrate and one of the film.", "interface_dipole_eV": "How far joining raises the film's levels against the substrate's, from where a common vacuum level puts them."}, "search": ["the learned potential PET-MAD, with D3's dispersion, relaxed 32 placings, and has a work of separation of 2.79 J/m² for this one", "MgAl₂O₄ ends, before relaxing and in one cell of its face, in AlO, O at 0.3 Å, Mg₂Al₂O₄ at 1.6 Å, Al₂O₂ at 2.9 Å (the cut goes through a plane of Al₂O₂, and leaves it partly filled, with AlO)", "BaTiO₃ ends, before relaxing and in one cell of its face, in O, BaTiO at 1.4 Å, O₂ at 2.8 Å (the cut goes through a plane of O₂, and leaves it partly filled, with O)"], "other_endings": [], "bonding": "shortest distance across 1.83 Å (O–Al, the film's atom first); contacts within 1.17 times their covalent radii and 0.7 Å of both atoms' shortest: O–Al 4.4 per nm² at 1.83–1.88 Å, O–Mg 2.2 per nm² at 1.96 Å, Ti–O 4.4 per nm² at 1.99–2.06 Å, Ba–O 4.4 per nm² at 2.73–3.23 Å, Ba–Mg 2.2 per nm² at 3.41 Å", "structure": {"cell_A": [[5.7, 0.0, 0.0], [0.0, 8.062, 0.0], [0.0, 0.0, 53.76]], "symbols": "O Al O Mg Mg Al Al O O O O O O Al Al O O Mg Mg Al Al O O O O O O Al Al O O Mg Mg Al Al O O O O O O Al Al O O Mg Mg Al Al O O O O O O Al Al O O Mg Mg Al Al O O O O O O Al Al O O Mg Mg Al Al O O O O O O Al Al O O Mg Mg Al Al O O O O O Al O O Ba Ti O O O Ba Ti O O O Ba Ti O O O Ba Ti O O O Ba Ti O O O Ba Ti O O O Ba Ti O O O Ba Ti O O O Ba Ti O O O Ba Ti O O O Ba Ti O O O Ba Ti O O O Ba Ti O O O Ba Ti O O", "substrate_atoms": 98, "positions_from_the_learned_potential_A": [[3.7, 4.55, 7.09], [3.01, 3.0, 7.42], [2.93, 1.2, 7.29], [2.95, 5.98, 8.29], [5.48, 4.13, 8.34], [1.57, 0.89, 8.57], [4.17, 0.88, 8.71], [4.21, 2.74, 8.75], [4.38, 7.2, 8.61], [1.48, 2.97, 8.35], [1.4, 7.17, 8.5], [2.78, 1.15, 9.91], [0.07, 0.91, 9.63], [0.06, 6.99, 9.78], [2.87, 3.04, 10.06], [2.86, 4.9, 10.04], [0.0, 5.12, 10.01], [0.01, 1.99, 11.29], [2.85, 7.97, 11.4], [4.29, 5.06, 11.33], [1.42, 5.05, 11.32], [1.26, 6.92, 11.32], [1.56, 3.14, 11.35], [4.46, 6.94, 11.34], [4.14, 3.13, 11.4], [5.7, 5.15, 12.6], [2.85, 4.93, 12.6], [2.85, 3.02, 12.76], [5.7, 7.05, 12.76], [0.0, 0.9, 12.91], [2.85, 1.12, 12.91], [2.85, 6.05, 14.18], [5.7, 4.03, 14.18], [1.43, 1.01, 14.18], [4.28, 1.01, 14.18], [4.12, 2.91, 14.18], [4.43, 7.16, 14.18], [1.58, 2.91, 14.18], [1.27, 7.16, 14.18], [2.85, 1.12, 15.46], [5.7, 0.9, 15.46], [0.0, 7.05, 15.61], [2.85, 3.02, 15.61], [2.85, 4.93, 15.76], [5.7, 5.15, 15.76], [5.7, 2.02, 17.03], [2.85, 0.0, 17.03], [4.28, 5.04, 17.03], [1.43, 5.04, 17.03], [1.27, 6.95, 17.03], [1.58, 3.13, 17.03], [4.43, 6.95, 17.03], [4.12, 3.13, 17.03], [0.0, 5.15, 18.31], [2.85, 4.93, 18.31], [2.85, 3.02, 18.46], [0.0, 7.05, 18.46], [5.7, 0.9, 18.61], [2.85, 1.12, 18.61], [2.85, 6.05, 19.88], [0.0, 4.03, 19.88], [1.43, 1.01, 19.88], [4.28, 1.01, 19.88], [4.12, 2.91, 19.88], [4.43, 7.16, 19.88], [1.58, 2.91, 19.88], [1.27, 7.16, 19.88], [2.85, 1.12, 21.16], [0.0, 0.9, 21.16], [0.0, 7.05, 21.31], [2.85, 3.02, 21.31], [2.85, 4.93, 21.46], [0.0, 5.15, 21.46], [0.01, 2.01, 22.74], [2.85, 8.03, 22.74], [4.28, 5.06, 22.73], [1.43, 5.06, 22.73], [1.26, 6.94, 22.7], [1.58, 3.14, 22.71], [4.44, 6.95, 22.74], [4.13, 3.13, 22.71], [0.0, 5.14, 24.01], [2.86, 4.91, 24.0], [2.86, 3.03, 24.08], [0.03, 7.03, 24.24], [0.01, 0.95, 24.38], [2.86, 1.16, 24.27], [2.88, 6.05, 25.58], [0.03, 4.11, 25.61], [1.45, 0.92, 25.57], [4.24, 0.97, 25.47], [4.19, 2.89, 25.58], [4.41, 7.22, 25.55], [1.58, 2.9, 25.51], [1.41, 7.2, 25.41], [3.08, 1.15, 26.91], [2.78, 3.08, 26.78], [3.21, 4.81, 27.11], [0.58, 0.95, 46.67], [4.85, 2.94, 45.64], [1.78, 0.89, 45.42], [2.14, 7.03, 45.49], [3.59, 0.97, 44.18], [0.66, 0.95, 44.0], [1.99, 2.92, 42.65], [4.74, 0.84, 42.72], [4.89, 7.04, 42.71], [0.65, 0.96, 41.25], [3.5, 0.96, 41.31], [4.82, 2.92, 39.86], [1.89, 0.85, 39.86], [2.06, 7.05, 39.86], [3.5, 0.96, 38.42], [0.65, 0.96, 38.47], [1.97, 2.92, 37.03], [4.74, 0.85, 37.03], [4.91, 7.05, 37.03], [0.65, 0.96, 35.59], [3.5, 0.96, 35.64], [4.82, 2.92, 34.2], [1.89, 0.85, 34.2], [2.06, 7.05, 34.2], [3.49, 0.95, 32.73], [0.65, 0.95, 32.8], [2.0, 2.94, 31.38], [4.74, 0.82, 31.36], [4.91, 7.04, 31.37], [0.65, 0.96, 29.94], [3.51, 0.91, 29.91], [4.98, 2.95, 28.72], [1.85, 0.85, 28.54], [2.01, 7.01, 28.56], [0.51, 1.02, 27.2], [0.58, 4.98, 46.67], [4.85, 6.97, 45.64], [1.78, 4.92, 45.42], [2.14, 2.99, 45.49], [3.59, 5.0, 44.18], [0.66, 4.98, 44.0], [1.99, 6.95, 42.65], [4.74, 4.88, 42.72], [4.89, 3.01, 42.71], [0.65, 4.99, 41.25], [3.5, 4.99, 41.31], [4.82, 6.95, 39.86], [1.89, 4.88, 39.86], [2.06, 3.01, 39.86], [3.5, 4.99, 38.42], [0.65, 4.99, 38.47], [1.97, 6.95, 37.03], [4.74, 4.88, 37.03], [4.91, 3.01, 37.03], [0.65, 4.99, 35.59], [3.5, 4.99, 35.64], [4.82, 6.95, 34.2], [1.89, 4.88, 34.2], [2.06, 3.01, 34.2], [3.49, 5.0, 32.76], [0.64, 4.99, 32.83], [1.98, 6.95, 31.39], [4.75, 4.91, 31.37], [4.89, 3.01, 31.37], [0.67, 4.96, 30.02], [3.53, 5.01, 29.97], [4.81, 6.96, 28.25], [1.86, 5.08, 28.55], [2.12, 2.94, 28.49], [0.52, 4.88, 27.34]], "relaxed_positions_A": [[3.7, 4.55, 7.09], [3.01, 3.0, 7.42], [2.93, 1.2, 7.29], [2.95, 5.98, 8.29], [5.48, 4.13, 8.34], [1.57, 0.89, 8.57], [4.17, 0.88, 8.71], [4.21, 2.74, 8.75], [4.38, 7.2, 8.61], [1.48, 2.97, 8.35], [1.4, 7.17, 8.5], [2.78, 1.15, 9.91], [0.07, 0.91, 9.63], [0.06, 6.99, 9.78], [2.87, 3.04, 10.06], [2.86, 4.9, 10.04], [0.0, 5.12, 10.01], [0.01, 1.99, 11.29], [2.85, 7.97, 11.4], [4.29, 5.06, 11.33], [1.42, 5.05, 11.32], [1.26, 6.92, 11.32], [1.56, 3.14, 11.35], [4.46, 6.94, 11.34], [4.14, 3.13, 11.4], [5.7, 5.15, 12.6], [2.85, 4.93, 12.6], [2.85, 3.02, 12.76], [5.7, 7.05, 12.76], [0.0, 0.9, 12.91], [2.85, 1.12, 12.91], [2.85, 6.05, 14.18], [5.7, 4.03, 14.18], [1.43, 1.01, 14.18], [4.28, 1.01, 14.18], [4.12, 2.91, 14.18], [4.43, 7.16, 14.18], [1.58, 2.91, 14.18], [1.27, 7.16, 14.18], [2.85, 1.12, 15.46], [5.7, 0.9, 15.46], [0.0, 7.05, 15.61], [2.85, 3.02, 15.61], [2.85, 4.93, 15.76], [5.7, 5.15, 15.76], [5.7, 2.02, 17.03], [2.85, 0.0, 17.03], [4.28, 5.04, 17.03], [1.43, 5.04, 17.03], [1.27, 6.95, 17.03], [1.58, 3.13, 17.03], [4.43, 6.95, 17.03], [4.12, 3.13, 17.03], [0.0, 5.15, 18.31], [2.85, 4.93, 18.31], [2.85, 3.02, 18.46], [0.0, 7.05, 18.46], [5.7, 0.9, 18.61], [2.85, 1.12, 18.61], [2.85, 6.05, 19.88], [0.0, 4.03, 19.88], [1.43, 1.01, 19.88], [4.28, 1.01, 19.88], [4.12, 2.91, 19.88], [4.43, 7.16, 19.88], [1.58, 2.91, 19.88], [1.27, 7.16, 19.88], [2.85, 1.12, 21.16], [0.0, 0.9, 21.16], [0.0, 7.05, 21.31], [2.85, 3.02, 21.31], [2.85, 4.93, 21.46], [0.0, 5.15, 21.46], [0.01, 2.0, 22.75], [2.84, 8.03, 22.74], [4.28, 5.05, 22.73], [1.42, 5.05, 22.73], [1.26, 6.94, 22.71], [1.58, 3.14, 22.71], [4.44, 6.95, 22.75], [4.13, 3.13, 22.72], [0.0, 5.14, 24.02], [2.86, 4.91, 24.01], [2.85, 3.03, 24.09], [0.03, 7.03, 24.25], [0.0, 0.95, 24.39], [2.85, 1.16, 24.29], [2.87, 6.04, 25.6], [0.02, 4.11, 25.63], [1.44, 0.92, 25.59], [4.24, 0.96, 25.48], [4.19, 2.89, 25.6], [4.4, 7.22, 25.56], [1.57, 2.9, 25.52], [1.4, 7.2, 25.43], [3.07, 1.15, 26.93], [2.77, 3.08, 26.8], [3.22, 4.81, 27.14], [0.59, 0.95, 46.68], [4.87, 2.94, 45.66], [1.79, 0.89, 45.43], [2.16, 7.03, 45.51], [3.6, 0.97, 44.19], [0.67, 0.95, 44.02], [2.01, 2.92, 42.66], [4.76, 0.85, 42.73], [4.9, 7.05, 42.72], [0.66, 0.96, 41.26], [3.51, 0.96, 41.32], [4.83, 2.92, 39.87], [1.9, 0.85, 39.87], [2.07, 7.05, 39.87], [3.51, 0.96, 38.43], [0.66, 0.96, 38.49], [1.98, 2.92, 37.04], [4.75, 0.85, 37.04], [4.92, 7.05, 37.04], [0.66, 0.96, 35.6], [3.51, 0.96, 35.65], [4.83, 2.92, 34.21], [1.9, 0.85, 34.21], [2.07, 7.05, 34.21], [3.5, 0.95, 32.74], [0.65, 0.95, 32.81], [2.01, 2.94, 31.4], [4.75, 0.82, 31.37], [4.91, 7.04, 31.38], [0.65, 0.97, 29.96], [3.51, 0.91, 29.93], [4.98, 2.95, 28.73], [1.86, 0.85, 28.57], [2.01, 7.0, 28.58], [0.51, 1.01, 27.22], [0.59, 4.99, 46.68], [4.87, 6.97, 45.66], [1.79, 4.92, 45.43], [2.16, 3.0, 45.51], [3.6, 5.0, 44.19], [0.67, 4.98, 44.02], [2.01, 6.96, 42.66], [4.76, 4.88, 42.73], [4.9, 3.01, 42.72], [0.66, 4.99, 41.26], [3.51, 4.99, 41.32], [4.83, 6.95, 39.87], [1.9, 4.88, 39.87], [2.07, 3.02, 39.87], [3.51, 4.99, 38.43], [0.66, 4.99, 38.49], [1.98, 6.95, 37.04], [4.75, 4.88, 37.04], [4.92, 3.02, 37.04], [0.66, 4.99, 35.6], [3.51, 4.99, 35.65], [4.83, 6.95, 34.21], [1.9, 4.88, 34.21], [2.07, 3.02, 34.21], [3.5, 5.0, 32.77], [0.65, 4.99, 32.84], [1.99, 6.95, 31.41], [4.77, 4.92, 31.37], [4.89, 3.01, 31.38], [0.67, 4.96, 30.04], [3.53, 5.01, 29.99], [4.81, 6.96, 28.25], [1.87, 5.08, 28.57], [2.13, 2.94, 28.51], [0.53, 4.88, 27.36]], "largest_force_eV_per_A": 0.067}, "notes_on_the_results": {"warnings": ["MgAl₂O₄'s bare levels, and so the dipole, are those of its partly filled plane, and may be far from a real surface's. So may the line-up, where the crystals hardly bond.", "In the slab of BaTiO₃, the elements' potentials have shifted from the bulk's by amounts that differ by 0.38 eV, and their mean places its edges.", "BaTiO₃'s bare levels, and so the dipole, are those of its partly filled plane, and may be far from a real surface's. So may the line-up, where the crystals hardly bond."]}, "run_times": ["structure search with the learned potential PET-MAD and D3 (168 atoms): 544 s on 16 vCPUs (AMD EPYC).", "r²SCAN+rVV10 potentials and edges of a bulk crystal in our DFT code, 2 runs (5 to 14 atoms): 4 to 7 s each on 16 vCPUs (AMD EPYC, Intel Xeon).", "HSE06 band edges of a bulk crystal in our DFT code, 2 runs (5 to 14 atoms): 11 to 14 s each on 16 vCPUs (Intel Xeon).", "r²SCAN+rVV10 relaxation of a slab in our DFT code, 3 runs (70 to 168 atoms): 47 to 557 s each on 16 vCPUs (AMD EPYC).", "r²SCAN+rVV10 single point of a slab in our DFT code, 3 runs (70 to 168 atoms): 49 to 304 s each on 16 vCPUs (AMD EPYC, Intel Xeon)."]}